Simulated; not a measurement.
{"series": "Adsorption of the compounds MF6 on fluorinated bixbyite Y₂O₃(111), with 3.1 bridging F per nm²", "what_changes": "the central atom M", "about": "These values are gathered from the members' own records, and the series may have further members that aren't given here. A pair of members is compared in the methods that have both. The methods disagree on it if two put it in opposite orders, each by more than any stated margin, and it's otherwise too close to tell if one is within that margin. Signs are counted likewise. A percentage is null where the mean size is within the margin. Agreement between methods doesn't show that they're right.", "quantities": [{"quantity": "adsorption energy, in eV", "methods_and_checks": ["Plane-wave PAW DFT, with one adsorbate in a periodic slab's cell. A learned potential proposed the poses, r²SCAN+rVV10 relaxed the best, and the other functionals took its lowest structure, which they relaxed again on metals and left as it was elsewhere, so another form may be lower in them. Each value is for the lowest structure found in which the adsorbate stays whole, counted from the clean slab and the free adsorbate, and is negative for binding. A member that reacted in every start, or in effect in its lowest structure, is missing. Reactions weren't searched for and no barrier was calculated, so a member with no remark on a lower product may be only metastable too. Members can also differ in their cell, as each one's coverage shows, and unlike surfaces in their slab's thickness and in how fully they're ended."], "members": [{"member": "SF6", "note": "0.5 per nm²; F bonded to the surface's Y at 2.76 Å; its class is unchecked against measurements", "r²SCAN+rVV10": -0.5, "rev-vdW-DF2": -0.37, "RPBE-D3": -0.3, "HSE06-D3": -0.49, "ωB97M-V": -0.48}, {"member": "MoF6", "note": "0.5 per nm²; Mo bonded to the surface's O at 1.75 Å, with 1 Mo–F bond much stretched, with 1 Y–O bond of the slab opened; its class is unchecked against measurements; its own record has a doubt", "r²SCAN+rVV10": -3.07, "rev-vdW-DF2": -2.42, "RPBE-D3": -1.92, "HSE06-D3": -2.98, "ωB97M-V": -3.04}, {"member": "WF6", "note": "0.5 per nm²; W bonded to the surface's O at 1.83 Å; its class is unchecked against measurements", "r²SCAN+rVV10": -2.86, "rev-vdW-DF2": -2.24, "RPBE-D3": -1.6, "HSE06-D3": -2.79, "ωB97M-V": -2.83}], "agreement": {"margin": 0.05, "all methods": {"on_each_member's_sign": {"agree": 3, "disagree": 0}, "on_each_pair's_order": {"agree": 3, "disagree": 0}}, "rev-vdW-DF2 against r²SCAN+rVV10": {"on_each_member's_sign": {"agree": 3, "disagree": 0}, "on_each_pair's_order": {"agree": 3, "disagree": 0}, "mean_difference": 0.467, "mean_absolute_difference_as_percent_of_the_mean_size": 21.8, "mean_absolute_difference_in_changes_between_members_as_percent_of_their_mean_size": 20.2}, "RPBE-D3 against r²SCAN+rVV10": {"on_each_member's_sign": {"agree": 3, "disagree": 0}, "on_each_pair's_order": {"agree": 3, "disagree": 0}, "mean_difference": 0.87, "mean_absolute_difference_as_percent_of_the_mean_size": 40.6, "mean_absolute_difference_in_changes_between_members_as_percent_of_their_mean_size": 41.2}, "HSE06-D3 against r²SCAN+rVV10": {"on_each_member's_sign": {"agree": 3, "disagree": 0}, "on_each_pair's_order": {"agree": 3, "disagree": 0}, "mean_difference": 0.0567, "mean_absolute_difference_as_percent_of_the_mean_size": 2.6, "mean_absolute_difference_in_changes_between_members_as_percent_of_their_mean_size": 3.1}, "ωB97M-V against r²SCAN+rVV10": {"on_each_member's_sign": {"agree": 3, "disagree": 0}, "on_each_pair's_order": {"agree": 3, "disagree": 0}, "mean_difference": 0.0267, "mean_absolute_difference_as_percent_of_the_mean_size": 1.2, "mean_absolute_difference_in_changes_between_members_as_percent_of_their_mean_size": 0.4}}}]}